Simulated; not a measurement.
{"series": "Defects between the sites in α-quartz, at the charge -1", "what_changes": "the guest", "about": "These values are gathered from the members' own records, and the series may have further members that aren't given here. A pair of members is compared in the methods that have both. The methods disagree on it if two put it in opposite orders, each by more than any stated margin, and it's otherwise too close to tell if one is within that margin. Signs are counted likewise. A percentage is null where the mean size is within the margin. Agreement between methods doesn't show that they're right.", "quantities": [{"quantity": "the relaxation volume with the Fermi level tied to the valence band's edge, in Å³", "methods_and_checks": ["Plane-wave PAW DFT, from supercells' stresses, with each method on its own lattice. Against measurements, and as a share of their mean size, HSE06 missed the volumes of 12 dopants in Si, Ge, GaAs and diamond by 20% on average, the pressure shifts of 16 levels in Si, Ge, GaAs and InP by 19%, and the traceless dipoles of 6 defects in Si and diamond by 26%, with every clear sign right. Most of those levels' shifts are largely the band's own. No other host was checked, and so no oxide or nitride."], "members": [{"member": "an interstitial Ag", "note": "The search had doubts of its own about this state, such as a rearranged host or a poor fit to a point charge. This volume may depend on the supercell."}, {"member": "an interstitial Au", "note": "The search had doubts of its own about this state, such as a rearranged host or a poor fit to a point charge. This volume may depend on the supercell."}, {"member": "an interstitial B", "note": "At the charge -1 the added B has taken a site of O, and the atom between the sites is the O that it ousted. This volume may depend on the supercell."}, {"member": "an interstitial C", "note": "At the charge -1 the added C has taken a site of O, and the atom between the sites is the O that it ousted. This volume may depend on the supercell."}, {"member": "an interstitial Cu", "note": "The search had doubts of its own about this state, such as a rearranged host or a poor fit to a point charge. This volume may depend on the supercell."}, {"member": "an interstitial F", "note": "This volume may depend on the supercell."}, {"member": "an interstitial H", "note": "This volume may depend on the supercell."}, {"member": "an interstitial K", "note": "The search had doubts of its own about this state, such as a rearranged host or a poor fit to a point charge.", "HSE06": 57.6, "DD-r²SCAN": 59.9, "r²SCAN": 56.1}, {"member": "an interstitial N", "note": "This volume may depend on the supercell."}, {"member": "an interstitial O", "note": "This volume may depend on the supercell."}]}]}